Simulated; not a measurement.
{"series": "Pairs of B on a site of Ga with a defect on a site of N in wurtzite GaN, at the charge +1", "what_changes": "the partner", "about": "These values are gathered from the members' own records, and the series may have further members that aren't given here. A pair of members is compared in the methods that have both. The methods disagree on it if two put it in opposite orders, each by more than any stated margin, and it's otherwise too close to tell if one is within that margin. Signs are counted likewise. A percentage is null where the mean size is within the margin. Agreement between methods doesn't show that they're right.", "quantities": [{"quantity": "the relaxation volume with the Fermi level tied to the conduction band's edge, in Å³", "methods_and_checks": ["Plane-wave PAW DFT, from supercells' stresses, with each method on its own lattice. Against measurements, and as a share of their mean size, HSE06 missed the volumes of 12 dopants in Si, Ge, GaAs and diamond by 20% on average, the pressure shifts of 16 levels in Si, Ge, GaAs and InP by 19%, and the traceless dipoles of 6 defects in Si and diamond by 26%, with every clear sign right. Most of those levels' shifts are largely the band's own. No other host was checked, and so no oxide or nitride."], "members": [{"member": "As on a site of N", "HSE06": 11.1, "DD-r²SCAN": 11.1, "r²SCAN": 10.9}, {"member": "O on a site of N", "HSE06": -2.3, "DD-r²SCAN": -2.3, "r²SCAN": -2.5}, {"member": "S on a site of N", "HSE06": 6.0, "DD-r²SCAN": 6.2, "r²SCAN": 6.0}, {"member": "a vacancy of N", "HSE06": -5.6, "DD-r²SCAN": -5.6, "r²SCAN": -5.9}], "agreement": {"margin": 0.7, "all methods": {"on_each_member's_sign": {"agree": 4, "disagree": 0}, "on_each_pair's_order": {"agree": 6, "disagree": 0}}, "DD-r²SCAN against HSE06": {"on_each_member's_sign": {"agree": 4, "disagree": 0}, "on_each_pair's_order": {"agree": 6, "disagree": 0}, "mean_difference": 0.05, "mean_absolute_difference_as_percent_of_the_mean_size": 0.8, "mean_absolute_difference_in_changes_between_members_as_percent_of_their_mean_size": 1.0}, "r²SCAN against HSE06": {"on_each_member's_sign": {"agree": 4, "disagree": 0}, "on_each_pair's_order": {"agree": 6, "disagree": 0}, "mean_difference": -0.175, "mean_absolute_difference_as_percent_of_the_mean_size": 2.8, "mean_absolute_difference_in_changes_between_members_as_percent_of_their_mean_size": 1.5}}}]}